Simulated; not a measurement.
{"series": "The head-to-tail 90° wall on (011), a twin that exchanges b and c, by the operation (a,c,b), moving so that each oxygen stays within its own tetrahedron of cations, with Y in place of a cation paired with a vacancy of O, with a charge of +1, at (0, 0, 0) and (0.25, −0.25, −0.25) of the non-polar parent's cell, in a supercell of 264 sites", "what_changes": "the crystal", "about": "These values are gathered from the members' own records, and the series may have further members that aren't given here. A pair of members is compared in the methods that have both. The methods disagree on it if two put it in opposite orders, each by more than any stated margin, and it's otherwise too close to tell if one is within that margin. Signs are counted likewise. A percentage is null where the mean size is within the margin. Agreement between methods doesn't show that they're right.", "quantities": [{"quantity": "the defect's binding energy to the wall, in eV", "methods_and_checks": ["Plane-wave PAW DFT at 0 K in the DFT code. The structures are r²SCAN+rVV10's, and the other methods are single points on those, scaled to their own lattices. No measured binding energy was found. In cells of 1.5 to 2.25 times the area, those of 54 cases in wurtzites changed on average by 7% of their mean size (one more took another form), three in PbTiO₃ by 27% and nine in HfO₂ by 23%."], "members": [{"member": "HfO₂", "note": "The potential steps by 0.10 V at the wall, and the periodic cell distorts that, which can move this charged defect's energies by about 0.05 eV. At 3 of its places the flat wall was no minimum, and all or part of it moved with no barrier.", "r²SCAN+rVV10": 0.72, "r²SCAN": 0.666, "PBEsol": 0.664, "LDA": 0.726, "HSE06": 0.657}, {"member": "Hf₀.₅Zr₀.₅O₂ (ordered, in planes that alternate along a)", "note": "The potential steps by 0.17 V at the wall, and the periodic cell distorts that, which can move this charged defect's energies by about 0.08 eV. At 3 of its places the flat wall was no minimum, and all or part of it moved with no barrier.", "r²SCAN+rVV10": 0.635, "r²SCAN": 0.586, "PBEsol": 0.599, "LDA": 0.657, "HSE06": 0.582}], "agreement": {"margin": 0.02, "all methods": {"on_each_member's_sign": {"agree": 2, "disagree": 0}, "on_each_pair's_order": {"agree": 1, "disagree": 0}}, "r²SCAN against r²SCAN+rVV10": {"on_each_member's_sign": {"agree": 2, "disagree": 0}, "on_each_pair's_order": {"agree": 1, "disagree": 0}, "mean_difference": -0.0515, "mean_absolute_difference_as_percent_of_the_mean_size": 7.6, "mean_absolute_difference_in_changes_between_members_as_percent_of_their_mean_size": 5.9}, "PBEsol against r²SCAN+rVV10": {"on_each_member's_sign": {"agree": 2, "disagree": 0}, "on_each_pair's_order": {"agree": 1, "disagree": 0}, "mean_difference": -0.046, "mean_absolute_difference_as_percent_of_the_mean_size": 6.8, "mean_absolute_difference_in_changes_between_members_as_percent_of_their_mean_size": 23.5}, "LDA against r²SCAN+rVV10": {"on_each_member's_sign": {"agree": 2, "disagree": 0}, "on_each_pair's_order": {"agree": 1, "disagree": 0}, "mean_difference": 0.014, "mean_absolute_difference_as_percent_of_the_mean_size": 2.1, "mean_absolute_difference_in_changes_between_members_as_percent_of_their_mean_size": 18.8}, "HSE06 against r²SCAN+rVV10": {"on_each_member's_sign": {"agree": 2, "disagree": 0}, "on_each_pair's_order": {"agree": 1, "disagree": 0}, "mean_difference": -0.058, "mean_absolute_difference_as_percent_of_the_mean_size": 8.6, "mean_absolute_difference_in_changes_between_members_as_percent_of_their_mean_size": 11.8}}}, {"quantity": "the highest climb to pass the defect, in the harder direction, less the clean wall's barrier, in eV", "methods_and_checks": ["Plane-wave PAW DFT at 0 K in the DFT code. The structures are r²SCAN+rVV10's, and the other methods are single points on those, scaled to their own lattices. These barriers are for a periodic cell, and none has been checked against a measurement. In AlN eight defects' effects on one changed by 100% of their mean size, on average, in a cell of twice the area."], "members": [{"member": "HfO₂", "note": "The potential steps by 0.10 V at the wall, and the periodic cell distorts that, which can move this charged defect's energies by about 0.05 eV. At 3 of its places the flat wall was no minimum, and all or part of it moved with no barrier. The wall rested on only one side of the defect, so no band passes it, and the highest climb is only an estimate from the clean barrier. Switching carries one part of the defect along, and a wall that leaves it behind wasn't calculated.", "r²SCAN+rVV10": 0.72, "r²SCAN": 0.667, "PBEsol": 0.664, "LDA": 0.726, "HSE06": 0.659}, {"member": "Hf₀.₅Zr₀.₅O₂ (ordered, in planes that alternate along a)", "note": "The potential steps by 0.17 V at the wall, and the periodic cell distorts that, which can move this charged defect's energies by about 0.08 eV. At 3 of its places the flat wall was no minimum, and all or part of it moved with no barrier. The wall rested on only one side of the defect, so no band passes it, and the highest climb is only an estimate from the clean barrier. Switching carries one part of the defect along, and a wall that leaves it behind wasn't calculated.", "r²SCAN+rVV10": 0.635, "r²SCAN": 0.586, "PBEsol": 0.599, "LDA": 0.658, "HSE06": 0.583}], "agreement": {"margin": 0.02, "all methods": {"on_each_member's_sign": {"agree": 2, "disagree": 0}, "on_each_pair's_order": {"agree": 1, "disagree": 0}}, "r²SCAN against r²SCAN+rVV10": {"on_each_member's_sign": {"agree": 2, "disagree": 0}, "on_each_pair's_order": {"agree": 1, "disagree": 0}, "mean_difference": -0.051, "mean_absolute_difference_as_percent_of_the_mean_size": 7.5, "mean_absolute_difference_in_changes_between_members_as_percent_of_their_mean_size": 4.7}, "PBEsol against r²SCAN+rVV10": {"on_each_member's_sign": {"agree": 2, "disagree": 0}, "on_each_pair's_order": {"agree": 1, "disagree": 0}, "mean_difference": -0.046, "mean_absolute_difference_as_percent_of_the_mean_size": 6.8, "mean_absolute_difference_in_changes_between_members_as_percent_of_their_mean_size": 23.5}, "LDA against r²SCAN+rVV10": {"on_each_member's_sign": {"agree": 2, "disagree": 0}, "on_each_pair's_order": {"agree": 1, "disagree": 0}, "mean_difference": 0.0145, "mean_absolute_difference_as_percent_of_the_mean_size": 2.1, "mean_absolute_difference_in_changes_between_members_as_percent_of_their_mean_size": 20.0}, "HSE06 against r²SCAN+rVV10": {"on_each_member's_sign": {"agree": 2, "disagree": 0}, "on_each_pair's_order": {"agree": 1, "disagree": 0}, "mean_difference": -0.0565, "mean_absolute_difference_as_percent_of_the_mean_size": 8.3, "mean_absolute_difference_in_changes_between_members_as_percent_of_their_mean_size": 10.6}}}]}